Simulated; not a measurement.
{"material": "Fm-3m PbSe(100) on R-3m NiBr₂(0001)", "family": "junctions of semiconductors and insulators", "design": {"substrate": "NiBr2", "film": "PbSe", "fit": 1}, "method": "One abrupt interface between two stoichiometric slabs in vacuum, at 0 K, with the film strained to the substrate. Indices are on the axes of each space group's standard setting. Each crystal was relaxed beforehand in r²SCAN+rVV10 in VASP. The learned potential PET-MAD ranked its faces and endings, and with D3 chose the arrangement, and but for magnetic metals and some other magnets set the film's thinning and inner displacements and each slab's far face, which DFT holds as they are. r²SCAN+rVV10 in our DFT code (PAW, 480 eV, dipole correction) relaxed up to 6 Å on each side of the interface, and the same atoms of each slab alone, for up to three pairs of endings. The values are those of the pair with the highest work of separation less the cost of its two cuts, which is the potential's less what the bare slabs gain in DFT. Band edges are those of the unstrained bulk crystals in HSE06, plus any spin–orbit shift, lined up by the atoms' potentials in each slab's middle, and followed to the interface along any field there. The spin–orbit shifts of PbSe are HSE06's own, on that build. They're how far the whole zone's edges move, against the mean potential, when the coupling is turned on. The spin–orbit shifts of NiBr₂ are from r²SCAN in VASP.", "check_against_measurements": {"summary": "The valence offsets were compared with published measurements on 103 pairs, whatever face was measured, and the conduction offsets on 40, many of them derived from measured gaps. They were 0.91 and 0.93 eV off (root mean square). Half of the valence offsets were within 0.38 eV, but 19 missed by over 1 eV, and the worst by 3.9 eV. Sorted afterwards, those with a face that is said to be made neutral by a partly filled plane, or with a warning of a field, did no better than predicting no change, and those with a gap of over 6 eV were about 1.2 eV off. The work and the dipole are unchecked. About a fifth of the library was added after this comparison: most of its magnets, ordered alloys and semimetals, every crystal of over 24 atoms, and those with Pr, Nd or a noble gas.", "properties": {"valence offset": {"bar": "missed, with a mean error in a change of 0.92 eV, against a bar of 0.35 and 1.76 for predicting no change", "least_change_taken_as_resolved": "0.95 eV"}, "conduction offset": {"bar": "missed, with a mean error in a change of 0.70 eV, against a bar of 0.35 and 1.42 for predicting no change", "least_change_taken_as_resolved": "0.95 eV"}}}, "known_limit": "Our DFT code often warns that a k-mesh, which is shifted off Γ, lacks the crystal's symmetry. For 107 bulk crystals with that warning, the HSE06 gaps were within 0.1 eV of VASP's. Its effect on the slabs is untested.", "warnings": ["HSE06 can miss a magnet's gap by over 1 eV. It makes those of iron(III)'s and chromium(III)'s oxides too wide, and those of manganese(II)'s compounds too narrow.", "Nothing tests how far the two crystals would react in time, or whether this interface could be grown. Other faces, endings or oxygen contents can give very different values."], "caution": "Some of these results are doubtful; see the notes after them.", "substrate": {"formula": "NiBr2", "space_group": "R-3m", "lattice_lengths_A": [3.643, 3.643, 18.213], "face": "(0001)", "cells_in_the_ending": 1, "outer_planes_before_relaxing": "Br, Ni at 1.4 Å, Br at 2.8 Å", "on_the_relaxed_bare_face": "each element's outermost atom lies at a depth of 0.0 Å for Br and 1.4 Å for Ni", "hse06_gap_eV": 3.27, "r2scan_rvv10_gap_without_spin_orbit_coupling_eV": 1.82, "spin_orbit_coupling_included": true, "bare_ionisation_energy_eV": 7.15, "bare_electron_affinity_eV": 3.88}, "film": {"formula": "PbSe", "space_group": "Fm-3m", "lattice_lengths_A": [6.145, 6.145, 6.145], "face": "(100)", "cells_in_the_ending": 1, "outer_planes_before_relaxing": "PbSe, PbSe at 3.1 Å", "on_the_relaxed_bare_face": "each element's outermost atom lies at a depth of 0.0 Å for Se and 0.1 Å for Pb", "note": "The lattice lengths are the unstrained crystal's, and the bare levels the strained film's.", "hse06_gap_eV": 0.15, "r2scan_rvv10_gap_without_spin_orbit_coupling_eV": 0.57, "spin_orbit_coupling_included": true, "bare_ionisation_energy_eV": 4.54, "bare_electron_affinity_eV": 4.39}, "fit": "3 cells of PbSe(100) on 5 of NiBr₂(0001), with [001] along [1-100], in 57.5 Å² and 93 atoms; the film is strained by +2.7% and −1.2% in the plane and +0.0% along its normal", "values": {"valence_offset_eV": 2.37, "conduction_offset_eV": -0.75, "work_of_separation_J_per_m2": 0.31, "shortest_distance_across_A": 3.69, "interface_dipole_eV": -0.24, "alignment": "straddling (type I), with the lower conduction edge in PbSe and the higher valence edge in PbSe"}, "standard_errors": {"valence_offset_eV": 0.2, "conduction_offset_eV": 0.2, "interface_dipole_eV": 0.2}, "definitions": {"valence_offset_eV": "The film's valence edge less the substrate's.", "conduction_offset_eV": "The film's conduction edge less the substrate's.", "work_of_separation_J_per_m2": "The energy to part the interface into two relaxed slabs, with the film still strained.", "shortest_distance_across_A": "The shortest distance between an atom of the substrate and one of the film.", "interface_dipole_eV": "How far joining raises the film's levels against the substrate's, from where a common vacuum level puts them.", "standard_errors": "Rough allowances for tied endings, a field in a slab, charge in r²SCAN's bands or a semimetal's gap on the k-mesh. They aren't statistical, and leave out the method's own error."}, "search": ["the learned potential PET-MAD, with D3's dispersion, relaxed 32 placings, and has a work of separation of 0.31 J/m² for this one", "NiBr₂ ends, before relaxing and in one cell of its face, in Br, Ni at 1.4 Å, Br at 2.8 Å", "PbSe ends, before relaxing and in one cell of its face, in PbSe, PbSe at 3.1 Å", "the potential has no spin, and was given Mg in place of Ni", "in the search, magnetic NiBr₂ kept its bulk's structure throughout"], "other_endings": [], "bonding": "shortest distance across 3.69 Å (Pb–Br, the film's atom first); contacts within 1.17 times their covalent radii and 0.7 Å of both atoms' shortest: none", "magnetism": ["bulk NiBr₂ is antiferromagnetic, with 1.5 µB on Ni, which came lowest from 4 collinear starts in VASP's r²SCAN before it was relaxed, by 5 meV for each magnetic atom; longer and non-collinear orders weren't tried, and the real crystal's may differ", "in our DFT code's spheres, which differ from VASP's, its magnetic atoms nearest the interface have 1.5 µB on Ni, against 1.5 µB on Ni at the bare face; inside the slab they have 1.5 µB on Ni", "NiBr₂'s cells are counted as magnetic ones, and its slab's moments needn't cancel", "NiBr₂'s spin–orbit shifts are for one arbitrary direction of its spins", "with spins started as in the bulk, the joined cell has 10.0 µB, and its parts 10.0"], "moments_of_the_structures_atoms_bohr_magnetons": [0.17, 1.53, 0.17, -0.17, -1.53, -0.17, 0.17, 1.52, 0.17, 0.17, 1.53, 0.17, -0.17, -1.53, -0.17, 0.17, 1.52, 0.17, 0.17, 1.53, 0.17, -0.17, -1.53, -0.17, 0.17, 1.52, 0.17, 0.17, 1.53, 0.17, -0.17, -1.53, -0.17, 0.17, 1.52, 0.17, 0.17, 1.53, 0.17, -0.17, -1.53, -0.17, 0.17, 1.52, 0.17, 0.0, 0.0, 0.0, 0.0, 0.0, 0.0, 0.0, 0.0, 0.0, 0.0, 0.0, 0.0, 0.0, 0.0, 0.0, 0.01, 0.0, 0.0, 0.0, 0.0, 0.0, 0.0, 0.0, 0.0, 0.0, 0.0, 0.0, 0.0, 0.0, 0.0, 0.0, 0.01, 0.0, 0.0, 0.0, 0.0, 0.0, 0.0, 0.0, 0.0, 0.0, 0.0, 0.0, 0.0, 0.0, 0.0, 0.0, 0.01], "structure": {"cell_A": [[0.0, 6.31, 0.0], [-9.107, -3.155, 0.0], [0.0, 0.0, 53.76]], "symbols": "Br Ni Br Br Ni Br Br Ni Br Br Ni Br Br Ni Br Br Ni Br Br Ni Br Br Ni Br Br Ni Br Br Ni Br Br Ni Br Br Ni Br Br Ni Br Br Ni Br Br Ni Br Pb Se Pb Se Pb Se Pb Se Pb Se Pb Se Pb Se Pb Se Pb Se Pb Se Pb Se Pb Se Pb Se Pb Se Pb Se Pb Se Pb Se Pb Se Pb Se Pb Se Pb Se Pb Se Pb Se Pb Se", "substrate_atoms": 45, "positions_from_the_learned_potential_A": [[-7.29, 0.0, 6.96], [-5.46, 1.05, 8.38], [-7.29, 2.1, 9.8], [-5.46, 1.05, 13.03], [-7.29, 2.1, 14.45], [-7.29, 0.0, 15.87], [-7.29, 2.1, 19.1], [-7.29, 0.0, 20.52], [-5.46, 1.05, 21.94], [-3.64, 0.0, 6.96], [-1.82, 1.05, 8.38], [-3.64, 2.1, 9.8], [-1.82, 1.05, 13.03], [-3.64, 2.1, 14.45], [-3.64, 0.0, 15.87], [-3.64, 2.1, 19.1], [-3.64, 0.0, 20.52], [-1.82, 1.05, 21.94], [-5.46, 3.15, 6.96], [-3.64, 4.21, 8.38], [-5.46, -1.05, 9.8], [-3.64, 4.21, 13.03], [-5.46, -1.05, 14.45], [-5.46, 3.15, 15.87], [-5.46, -1.05, 19.1], [-5.46, 3.15, 20.52], [-3.64, 4.21, 21.94], [-9.11, 3.15, 6.96], [-7.29, -2.1, 8.38], [-9.11, -1.05, 9.8], [-7.29, -2.1, 13.03], [-9.11, -1.05, 14.45], [-9.11, 3.15, 15.87], [-9.11, -1.05, 19.1], [0.0, 0.0, 20.52], [-7.29, -2.1, 21.94], [-1.82, 3.15, 6.96], [-9.11, 1.05, 8.38], [-1.82, 5.26, 9.8], [-9.11, 1.05, 13.03], [-1.82, 5.26, 14.45], [-1.82, 3.15, 15.87], [-1.82, 5.26, 19.1], [-1.82, 3.15, 20.52], [-0.0, 4.21, 21.94], [-1.47, -0.28, 46.77], [-1.46, 2.64, 46.8], [-1.48, 2.74, 43.9], [-1.47, -0.44, 43.89], [-1.48, -0.4, 40.7], [-1.48, 2.76, 40.7], [-1.48, 2.76, 37.63], [-1.48, -0.4, 37.63], [-1.48, -0.4, 34.56], [-1.48, 2.76, 34.56], [-1.48, 2.76, 31.48], [-1.48, -0.4, 31.48], [-1.47, -0.44, 28.27], [-1.47, 2.7, 28.28], [-1.48, 2.88, 25.38], [-1.48, 5.8, 25.4], [-7.54, -0.28, 46.77], [-7.53, 2.64, 46.8], [-7.55, 2.74, 43.9], [-7.54, -0.44, 43.89], [-7.55, -0.4, 40.7], [-7.55, 2.76, 40.7], [-7.55, 2.76, 37.63], [-7.55, -0.4, 37.63], [-7.55, -0.4, 34.56], [-7.55, 2.76, 34.56], [-7.55, 2.76, 31.48], [-7.55, -0.4, 31.48], [-7.55, -0.42, 28.27], [-7.55, 2.72, 28.29], [-7.55, 2.87, 25.39], [-7.55, -0.49, 25.4], [-4.51, 2.87, 46.77], [-4.5, -0.52, 46.8], [-4.51, -0.42, 43.9], [-4.51, 2.71, 43.89], [-4.51, 2.76, 40.7], [-4.51, -0.4, 40.7], [-4.51, -0.4, 37.63], [-4.51, 2.76, 37.63], [-4.51, 2.76, 34.56], [-4.51, -0.4, 34.56], [-4.51, -0.4, 31.48], [-4.51, 2.76, 31.48], [-4.51, 2.73, 28.27], [-4.51, -0.44, 28.29], [-4.52, -0.28, 25.39], [-4.51, 2.66, 25.4]], "relaxed_positions_A": [[-7.29, 0.0, 6.96], [-5.46, 1.05, 8.38], [-7.29, 2.1, 9.8], [-5.46, 1.05, 13.03], [-7.29, 2.1, 14.45], [-7.29, 0.0, 15.87], [-7.29, 2.1, 19.11], [-7.29, 0.0, 20.53], [-5.47, 1.05, 21.95], [-3.64, 0.0, 6.96], [-1.82, 1.05, 8.38], [-3.64, 2.1, 9.8], [-1.82, 1.05, 13.03], [-3.64, 2.1, 14.45], [-3.64, 0.0, 15.87], [-3.64, 2.1, 19.11], [-3.64, -0.0, 20.52], [-1.82, 1.06, 21.95], [-5.46, 3.15, 6.96], [-3.64, 4.21, 8.38], [-5.46, -1.05, 9.8], [-3.64, 4.21, 13.03], [-5.46, -1.05, 14.45], [-5.46, 3.15, 15.87], [-5.47, -1.05, 19.11], [-5.46, 3.15, 20.53], [-3.64, 4.21, 21.95], [-9.11, 3.15, 6.96], [-7.29, -2.1, 8.38], [-9.11, -1.05, 9.8], [-7.29, -2.1, 13.03], [-9.11, -1.05, 14.45], [-9.11, 3.15, 15.87], [-9.11, -1.05, 19.11], [-0.0, -0.0, 20.53], [-7.28, -2.11, 21.95], [-1.82, 3.15, 6.96], [-9.11, 1.05, 8.38], [-1.82, 5.26, 9.8], [-9.11, 1.05, 13.03], [-1.82, 5.26, 14.45], [-1.82, 3.15, 15.87], [-1.82, 5.26, 19.11], [-1.82, 3.16, 20.52], [0.0, 4.21, 21.95], [-1.47, -0.3, 46.74], [-1.46, 2.62, 46.77], [-1.47, 2.72, 43.87], [-1.47, -0.46, 43.86], [-1.48, -0.41, 40.67], [-1.48, 2.74, 40.67], [-1.48, 2.74, 37.6], [-1.48, -0.41, 37.6], [-1.48, -0.41, 34.53], [-1.48, 2.74, 34.53], [-1.48, 2.74, 31.45], [-1.48, -0.41, 31.45], [-1.48, -0.42, 28.28], [-1.47, 2.7, 28.28], [-1.48, 2.87, 25.37], [-1.48, 5.8, 25.38], [-7.54, -0.3, 46.74], [-7.53, 2.62, 46.77], [-7.55, 2.72, 43.87], [-7.54, -0.46, 43.86], [-7.55, -0.41, 40.67], [-7.55, 2.74, 40.67], [-7.55, 2.74, 37.6], [-7.55, -0.41, 37.6], [-7.55, -0.41, 34.53], [-7.55, 2.74, 34.53], [-7.55, 2.74, 31.45], [-7.55, -0.41, 31.45], [-7.55, -0.41, 28.28], [-7.55, 2.72, 28.29], [-7.55, 2.87, 25.38], [-7.55, -0.48, 25.38], [-4.51, 2.85, 46.74], [-4.49, -0.53, 46.77], [-4.51, -0.44, 43.87], [-4.51, 2.69, 43.86], [-4.51, 2.74, 40.67], [-4.51, -0.41, 40.67], [-4.51, -0.41, 37.6], [-4.51, 2.74, 37.6], [-4.51, 2.74, 34.53], [-4.51, -0.41, 34.53], [-4.51, -0.41, 31.45], [-4.51, 2.74, 31.45], [-4.51, 2.74, 28.28], [-4.51, -0.45, 28.29], [-4.52, -0.28, 25.38], [-4.52, 2.66, 25.38]], "largest_force_eV_per_A": 0.047}, "notes_on_the_results": {"warnings": ["Spin–orbit coupling may close or invert PbSe's gap, so its edges may be out by a few tenths of an eV.", "In r²SCAN's narrower gaps the two crystals' bands overlap, so charge that passes between them may make the offsets too small.", "The comparison with measurements had no search of the whole zone, and took every spin–orbit shift from r²SCAN, so it doesn't test how the edges of PbSe are found here."]}, "run_times": ["structure search with the learned potential PET-MAD and D3 (93 atoms): 112 s on 16 vCPUs (AMD EPYC).", "r²SCAN+rVV10 potentials and edges of a bulk crystal in our DFT code, 2 runs (2 to 6 atoms): 4 to 11 s each on 16 vCPUs (AMD EPYC, Intel Xeon).", "HSE06 band edges of a bulk crystal in our DFT code, 2 runs (2 to 6 atoms): 6 to 20 s each on 16 vCPUs (AMD EPYC, Intel Xeon).", "r²SCAN+rVV10 relaxation of a slab in our DFT code, 3 runs (45 to 93 atoms): 42 to 486 s each on 16 vCPUs (AMD EPYC, Intel Xeon).", "r²SCAN+rVV10 single point of a slab in our DFT code, 3 runs (45 to 93 atoms): 20 to 265 s each on 16 vCPUs (AMD EPYC).", "HSE06 band edges of NiBr₂, at listed points and over the zone, in our DFT code (6 atoms): 19 s on 16 vCPUs (AMD EPYC).", "HSE06 band edges of PbSe, at listed points and over the zone, in our DFT code (2 atoms): 9 s on 16 vCPUs (Intel Xeon).", "HSE06 band edges of PbSe over the zone, without and with spin–orbit coupling, each started from r²SCAN, in our DFT code (2 atoms): 41 s on 16 vCPUs (Intel Xeon)."]}